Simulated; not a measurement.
{"material": "Pnnm OsAs₂(101) on P-43n Ag₃PO₄(100)", "family": "junctions of semiconductors and insulators", "design": {"substrate": "Ag3PO4", "film": "OsAs2", "fit": 1}, "method": "One abrupt interface between two stoichiometric slabs in vacuum, at 0 K, with the film strained to the substrate. Indices are on the axes of each space group's standard setting. Each crystal was relaxed beforehand in r²SCAN+rVV10 in VASP. The learned potential PET-MAD ranked its faces and endings, and with D3 chose the arrangement, and but for magnetic metals and some other magnets set the film's thinning and inner displacements and each slab's far face, which DFT holds as they are. r²SCAN+rVV10 in our DFT code (PAW, 480 eV, dipole correction) relaxed up to 6 Å on each side of the interface, and the same atoms of each slab alone, for up to three pairs of endings. The values are those of the pair with the highest work of separation less the cost of its two cuts, which is the potential's less what the bare slabs gain in DFT. Band edges are those of the unstrained bulk crystals in HSE06, plus any spin–orbit shift from r²SCAN in VASP, lined up by the atoms' potentials in each slab's middle, and followed to the interface along any field there.", "check_against_measurements": {"summary": "The valence offsets were compared with published measurements on 103 pairs, whatever face was measured, and the conduction offsets on 40, many of them derived from measured gaps. They were 0.91 and 0.93 eV off (root mean square). Half of the valence offsets were within 0.38 eV, but 19 missed by over 1 eV, and the worst by 3.9 eV. Sorted afterwards, those with a face that is said to be made neutral by a partly filled plane, or with a warning of a field, did no better than predicting no change, and those with a gap of over 6 eV were about 1.2 eV off. The work and the dipole are unchecked. About a fifth of the library was added after this comparison: most of its magnets, ordered alloys and semimetals, every crystal of over 24 atoms, and those with Pr, Nd or a noble gas.", "properties": {"valence offset": {"bar": "missed, with a mean error in a change of 0.92 eV, against a bar of 0.35 and 1.76 for predicting no change", "least_change_taken_as_resolved": "0.95 eV"}, "conduction offset": {"bar": "missed, with a mean error in a change of 0.70 eV, against a bar of 0.35 and 1.42 for predicting no change", "least_change_taken_as_resolved": "0.95 eV"}}}, "warnings": ["Nothing tests how far the two crystals would react in time, or whether this interface could be grown. Other faces, endings or oxygen contents can give very different values."], "caution": "Some of these results are doubtful; see the notes after them.", "substrate": {"formula": "Ag3PO4", "space_group": "P-43n", "lattice_lengths_A": [5.982, 5.982, 5.982], "face": "(100)", "cells_in_the_ending": 2, "outer_planes_before_relaxing": "Ag, O₄ at 0.6 Å, Ag₄P₂ at 1.5 Å, O₄ at 2.4 Å", "on_the_relaxed_bare_face": "each element's outermost atom lies at a depth of 0.0 Å for Ag, 0.1 Å for O and 1.0 Å for P", "hse06_gap_eV": 1.77, "r2scan_rvv10_gap_without_spin_orbit_coupling_eV": 0.56, "spin_orbit_coupling_included": true, "bare_ionisation_energy_eV": 6.79, "bare_electron_affinity_eV": 5.03}, "film": {"formula": "OsAs2", "space_group": "Pnnm", "lattice_lengths_A": [5.411, 6.197, 3.027], "face": "(101)", "cells_in_the_ending": 1, "outer_planes_before_relaxing": "As₂, Os₂ at 0.5 Å, As₂ at 0.9 Å, As₂ at 2.6 Å", "on_the_relaxed_bare_face": "each element's outermost atom lies at a depth of 0.0 Å for As and 0.7 Å for Os", "note": "The lattice lengths are the unstrained crystal's, and the bare levels the strained film's.", "hse06_gap_eV": 1.25, "r2scan_rvv10_gap_without_spin_orbit_coupling_eV": 0.81, "spin_orbit_coupling_included": true, "bare_ionisation_energy_eV": 5.31, "bare_electron_affinity_eV": 4.06}, "fit": "2 cells of OsAs₂(101) on 2 of Ag₃PO₄(100), with [11-1] along [011], in 71.6 Å² and 236 atoms; the film is strained by −3.5% and −3.5% in the plane and +1.0% along its normal", "values": {"valence_offset_eV": 1.47, "conduction_offset_eV": 0.96, "work_of_separation_J_per_m2": 1.77, "shortest_distance_across_A": 2.0, "interface_dipole_eV": -0.01, "alignment": "staggered (type II), with the lower conduction edge in Ag₃PO₄ and the higher valence edge in OsAs₂"}, "standard_errors": {"valence_offset_eV": 0.2, "conduction_offset_eV": 0.2, "interface_dipole_eV": 0.2}, "definitions": {"valence_offset_eV": "The film's valence edge less the substrate's.", "conduction_offset_eV": "The film's conduction edge less the substrate's.", "work_of_separation_J_per_m2": "The energy to part the interface into two relaxed slabs, with the film still strained.", "shortest_distance_across_A": "The shortest distance between an atom of the substrate and one of the film.", "interface_dipole_eV": "How far joining raises the film's levels against the substrate's, from where a common vacuum level puts them.", "standard_errors": "Rough allowances for tied endings, a field in a slab, charge in r²SCAN's bands or a semimetal's gap on the k-mesh. They aren't statistical, and leave out the method's own error."}, "search": ["the learned potential PET-MAD, with D3's dispersion, relaxed 32 placings, and has a work of separation of 1.71 J/m² for this one", "Ag₃PO₄(100) is made neutral by a partly filled outer plane, and ends, before relaxing and in 2 cells of its face, in Ag, O₄ at 0.6 Å, Ag₄P₂ at 1.5 Å, O₄ at 2.4 Å", "OsAs₂ ends, before relaxing and in one cell of its face, in As₂, Os₂ at 0.5 Å, As₂ at 0.9 Å, As₂ at 2.6 Å"], "other_endings": [], "bonding": "shortest distance across 2.00 Å (As–O, the film's atom first); contacts within 1.17 times their covalent radii and 0.7 Å of both atoms' shortest: As–O 2.8 per nm² at 2.00–2.08 Å, Os–O 2.8 per nm² at 2.15–2.16 Å, As–Ag 4.2 per nm² at 2.51–2.66 Å, Os–Ag 4.2 per nm² at 2.78–2.93 Å", "structure": {"cell_A": [[5.982, 5.982, 0.0], [-5.982, 5.982, 0.0], [0.0, 0.0, 60.48]], "symbols": "Ag O O O O Ag Ag P Ag Ag P O O O O Ag Ag O O O O Ag Ag P Ag Ag P O O O O Ag Ag O O O O Ag Ag P Ag Ag P O O O O Ag Ag O O O O Ag Ag P Ag Ag P O O O O Ag Ag O O O O Ag Ag P Ag Ag P O O O O Ag Ag O O O O Ag Ag P Ag Ag P O O O O Ag Ag O O O O Ag Ag P Ag Ag P O O O O Ag Ag O O O O Ag Ag P Ag Ag P O O O O Ag As As Os Os As As As As Os Os As As As As Os Os As As As As Os Os As As As As Os Os As As As As Os Os As As As As Os Os As As As As Os Os As As As As Os Os As As As As Os Os As As As As Os Os As As As As Os Os As As As As Os Os As As As As Os Os As As As As Os Os As As As As Os Os As As As As Os Os As As As As Os Os As As", "substrate_atoms": 128, "positions_from_the_learned_potential_A": [[2.97, 5.97, 6.75], [2.2, 4.0, 6.85], [-1.96, 8.13, 6.9], [1.96, 9.79, 6.91], [3.77, 7.93, 6.85], [-0.01, 10.33, 7.84], [0.01, 7.54, 7.83], [-2.92, 8.98, 7.7], [0.11, 4.35, 7.8], [-0.11, 1.56, 7.8], [2.92, 8.94, 7.71], [-2.1, 9.85, 8.73], [2.02, 2.11, 8.48], [-2.01, 3.83, 8.48], [2.1, 8.08, 8.75], [2.99, 5.97, 9.56], [-2.99, 5.97, 9.19], [0.89, 5.08, 9.95], [-0.94, 6.82, 9.94], [-5.04, 5.12, 9.95], [5.09, 6.86, 9.94], [-1.57, 8.96, 10.82], [1.49, 2.96, 10.73], [-5.95, 5.99, 10.84], [-1.59, 3.01, 10.73], [1.47, 8.96, 10.83], [-0.04, 5.95, 10.84], [-0.85, 11.07, 11.74], [0.9, 0.95, 11.72], [-0.91, 5.02, 11.72], [0.84, 6.85, 11.73], [2.99, 5.98, 12.33], [-2.99, 5.98, 12.33], [2.1, 3.88, 12.94], [-2.1, 8.08, 12.94], [-3.88, 3.88, 12.94], [-2.1, 2.1, 12.94], [-0.0, 10.47, 13.83], [0.0, 7.48, 13.83], [2.99, 2.99, 13.83], [-0.0, 4.49, 13.83], [0.0, 1.5, 13.83], [-2.99, 2.99, 13.83], [3.88, 3.88, 14.72], [-3.88, 8.08, 14.72], [-2.1, 3.88, 14.72], [2.1, 8.08, 14.72], [2.99, 5.98, 15.32], [-2.99, 5.98, 15.32], [0.89, 5.09, 15.93], [-0.89, 6.88, 15.93], [-5.09, 5.09, 15.93], [-0.89, 0.89, 15.93], [-1.5, 8.97, 16.82], [1.5, 2.99, 16.82], [0.0, 0.0, 16.82], [-1.5, 2.99, 16.82], [1.5, 8.97, 16.82], [0.0, 5.98, 16.82], [5.09, 5.09, 17.71], [0.89, 0.89, 17.71], [-0.89, 5.09, 17.71], [0.89, 6.88, 17.71], [2.99, 5.98, 18.32], [-2.99, 5.98, 18.32], [2.1, 3.88, 18.92], [-2.1, 8.08, 18.92], [-3.88, 3.88, 18.92], [-2.1, 2.1, 18.92], [-0.0, 10.47, 19.81], [0.0, 7.48, 19.81], [2.99, 2.99, 19.81], [-0.0, 4.49, 19.81], [0.0, 1.5, 19.81], [-2.99, 2.99, 19.81], [3.88, 3.88, 20.7], [-3.88, 8.08, 20.7], [-2.1, 3.88, 20.7], [2.1, 8.08, 20.7], [2.99, 5.98, 21.31], [-2.99, 5.98, 21.31], [0.89, 5.09, 21.91], [-0.89, 6.88, 21.91], [-5.09, 5.09, 21.91], [-0.89, 0.89, 21.91], [-1.5, 8.97, 22.8], [1.5, 2.99, 22.8], [0.0, 0.0, 22.8], [-1.5, 2.99, 22.8], [1.5, 8.97, 22.8], [0.0, 5.98, 22.8], [5.09, 5.09, 23.7], [0.89, 0.89, 23.7], [-0.89, 5.09, 23.7], [0.89, 6.88, 23.7], [2.99, 5.98, 24.3], [-2.99, 5.98, 24.3], [2.08, 3.83, 24.98], [-2.03, 8.11, 24.96], [2.1, 9.82, 24.99], [-2.04, 2.13, 25.0], [-0.03, 10.01, 25.72], [0.06, 7.03, 25.77], [-2.95, 8.97, 25.86], [-0.05, 4.03, 25.72], [0.06, 1.07, 25.77], [-2.95, 2.98, 25.9], [3.88, 3.95, 26.74], [-3.78, 8.04, 26.8], [-2.11, 3.93, 26.8], [2.18, 8.04, 26.82], [3.02, 5.98, 27.23], [-3.06, 5.93, 27.12], [0.63, 5.05, 27.81], [-0.5, 7.29, 27.92], [0.54, 11.02, 27.84], [-0.48, 1.38, 27.91], [-1.29, 9.21, 29.09], [1.67, 3.27, 28.76], [-0.06, 0.14, 28.73], [-1.64, 2.83, 29.25], [1.62, 8.93, 28.86], [-0.01, 6.09, 28.74], [4.61, 5.61, 29.45], [-5.04, 6.52, 29.83], [-1.3, 5.47, 29.44], [0.99, 6.52, 29.82], [-2.88, 7.23, 29.71], [-3.21, 6.71, 53.72], [-0.22, 2.12, 53.73], [-2.37, 8.83, 53.09], [-5.36, 5.98, 53.09], [4.39, 5.1, 52.94], [1.4, 9.71, 52.94], [-4.64, 6.71, 50.99], [-1.64, 2.12, 50.99], [2.11, 2.92, 50.5], [5.1, 5.9, 50.5], [-3.09, 5.11, 50.07], [-0.1, 9.71, 50.07], [-0.1, 0.72, 48.34], [-3.09, 8.11, 48.34], [0.67, 2.92, 47.86], [-2.33, 5.91, 47.86], [-4.55, 5.11, 47.37], [-1.55, 9.7, 47.38], [4.45, 6.71, 45.67], [1.47, 2.13, 45.67], [-0.76, 2.92, 45.19], [-3.75, 5.91, 45.19], [0.0, 11.09, 44.71], [-2.98, 3.71, 44.71], [-2.95, 6.71, 43.0], [0.04, 2.13, 43.0], [-2.18, 8.9, 42.52], [-5.18, 5.91, 42.52], [4.56, 5.11, 42.04], [1.58, 9.7, 42.04], [-4.38, 6.71, 40.33], [-1.38, 2.13, 40.33], [2.37, 2.92, 39.85], [5.36, 5.91, 39.85], [-2.85, 5.11, 39.37], [0.15, 9.7, 39.37], [0.18, 0.72, 37.66], [-2.81, 8.11, 37.66], [0.95, 2.92, 37.18], [-2.05, 5.91, 37.18], [-4.28, 5.11, 36.7], [-1.27, 9.7, 36.7], [4.72, 6.71, 34.97], [1.73, 2.13, 34.98], [-0.48, 2.92, 34.53], [-3.48, 5.91, 34.52], [0.28, 11.09, 34.0], [-2.72, 3.71, 34.04], [-2.71, 6.71, 32.3], [0.26, 2.13, 32.2], [-1.95, 2.95, 31.96], [-4.93, 5.9, 31.89], [4.84, 5.11, 31.4], [1.86, 9.67, 31.21], [2.78, 6.71, 53.72], [-0.22, 8.1, 53.73], [-2.37, 2.85, 53.09], [0.62, 5.98, 53.09], [-1.59, 5.1, 52.94], [1.4, 3.72, 52.94], [1.35, 6.71, 50.99], [-1.64, 8.1, 50.99], [2.11, 8.91, 50.5], [-0.89, 5.9, 50.5], [2.89, 5.11, 50.07], [-0.1, 3.72, 50.07], [-0.1, 6.71, 48.34], [2.9, 8.11, 48.34], [0.67, 8.9, 47.86], [3.66, 5.91, 47.86], [1.43, 5.11, 47.37], [-1.55, 3.71, 47.38], [-1.53, 6.71, 45.67], [1.47, 8.11, 45.67], [-0.76, 8.9, 45.19], [2.23, 5.91, 45.19], [0.0, 5.11, 44.71], [3.0, 3.71, 44.71], [3.03, 6.71, 43.0], [0.04, 8.11, 43.0], [-2.18, 2.92, 42.52], [0.8, 5.91, 42.52], [-1.42, 5.11, 42.04], [1.58, 3.71, 42.04], [1.6, 6.71, 40.33], [-1.38, 8.11, 40.33], [2.37, 8.9, 39.85], [-0.62, 5.91, 39.85], [3.13, 5.11, 39.37], [0.15, 3.71, 39.37], [0.18, 6.71, 37.66], [3.17, 8.11, 37.66], [0.95, 8.9, 37.18], [3.93, 5.91, 37.18], [1.71, 5.11, 36.7], [-1.27, 3.71, 36.7], [-1.25, 6.7, 34.98], [1.73, 8.1, 34.98], [-0.48, 8.9, 34.52], [2.5, 5.91, 34.5], [0.29, 5.11, 34.0], [3.27, 3.71, 34.0], [3.24, 6.74, 32.2], [0.27, 8.12, 32.2], [-1.95, 8.92, 31.9], [1.06, 5.91, 31.87], [-1.12, 5.08, 31.44], [1.85, 3.7, 31.22]], "relaxed_positions_A": [[2.97, 5.97, 6.75], [2.2, 4.0, 6.85], [-1.96, 8.13, 6.9], [1.96, 9.79, 6.91], [3.77, 7.93, 6.85], [-0.01, 10.33, 7.84], [0.01, 7.54, 7.83], [-2.92, 8.98, 7.7], [0.11, 4.35, 7.8], [-0.11, 1.56, 7.8], [2.92, 8.94, 7.71], [-2.1, 9.85, 8.73], [2.02, 2.11, 8.48], [-2.01, 3.83, 8.48], [2.1, 8.08, 8.75], [2.99, 5.97, 9.56], [-2.99, 5.97, 9.19], [0.89, 5.08, 9.95], [-0.94, 6.82, 9.94], [-5.04, 5.12, 9.95], [5.09, 6.86, 9.94], [-1.57, 8.96, 10.82], [1.49, 2.96, 10.73], [-5.95, 5.99, 10.84], [-1.59, 3.01, 10.73], [1.47, 8.96, 10.83], [-0.04, 5.95, 10.84], [-0.85, 11.07, 11.74], [0.9, 0.95, 11.72], [-0.91, 5.02, 11.72], [0.84, 6.85, 11.73], [2.99, 5.98, 12.33], [-2.99, 5.98, 12.33], [2.1, 3.88, 12.94], [-2.1, 8.08, 12.94], [-3.88, 3.88, 12.94], [-2.1, 2.1, 12.94], [0.0, 10.47, 13.83], [0.0, 7.48, 13.83], [2.99, 2.99, 13.83], [0.0, 4.49, 13.83], [0.0, 1.5, 13.83], [-2.99, 2.99, 13.83], [3.88, 3.88, 14.72], [-3.88, 8.08, 14.72], [-2.1, 3.88, 14.72], [2.1, 8.08, 14.72], [2.99, 5.98, 15.32], [-2.99, 5.98, 15.32], [0.89, 5.09, 15.93], [-0.89, 6.88, 15.93], [-5.09, 5.09, 15.93], [-0.89, 0.89, 15.93], [-1.5, 8.97, 16.82], [1.5, 2.99, 16.82], [0.0, 0.0, 16.82], [-1.5, 2.99, 16.82], [1.5, 8.97, 16.82], [0.0, 5.98, 16.82], [5.09, 5.09, 17.71], [0.89, 0.89, 17.71], [-0.89, 5.09, 17.71], [0.89, 6.88, 17.71], [2.99, 5.98, 18.32], [-2.99, 5.98, 18.32], [2.1, 3.88, 18.92], [-2.1, 8.08, 18.92], [-3.88, 3.88, 18.92], [-2.1, 2.1, 18.92], [0.0, 10.47, 19.81], [0.0, 7.48, 19.81], [2.99, 2.99, 19.81], [0.0, 4.49, 19.81], [0.0, 1.5, 19.81], [-2.99, 2.99, 19.81], [3.88, 3.88, 20.7], [-3.88, 8.08, 20.7], [-2.1, 3.88, 20.7], [2.1, 8.08, 20.7], [2.99, 5.98, 21.31], [-2.99, 5.98, 21.31], [0.89, 5.09, 21.91], [-0.89, 6.88, 21.91], [-5.09, 5.09, 21.91], [-0.89, 0.89, 21.91], [-1.5, 8.97, 22.8], [1.5, 2.99, 22.8], [0.0, 0.0, 22.8], [-1.5, 2.99, 22.8], [1.5, 8.97, 22.8], [0.0, 5.98, 22.8], [5.09, 5.09, 23.7], [0.89, 0.89, 23.7], [-0.89, 5.09, 23.7], [0.89, 6.88, 23.7], [2.99, 5.98, 24.3], [-2.99, 5.98, 24.3], [2.12, 3.82, 24.94], [-2.02, 8.09, 24.94], [2.1, 9.78, 24.96], [-2.02, 2.11, 24.96], [0.04, 10.16, 25.77], [0.16, 7.15, 25.75], [-2.9, 8.97, 25.84], [0.04, 4.17, 25.75], [0.15, 1.17, 25.75], [-2.9, 3.0, 25.87], [3.94, 3.97, 26.69], [-3.73, 8.09, 26.82], [-2.05, 4.0, 26.69], [2.28, 8.09, 26.87], [3.05, 5.99, 27.25], [-3.12, 5.93, 27.13], [0.73, 4.98, 27.91], [-0.41, 7.23, 27.85], [0.57, 10.88, 28.0], [-0.45, 1.26, 27.84], [-1.18, 9.12, 29.09], [1.88, 3.33, 28.86], [-0.06, 0.09, 28.76], [-1.45, 2.88, 29.19], [1.83, 8.88, 28.98], [0.04, 6.07, 28.75], [4.58, 5.63, 29.47], [-5.07, 6.58, 29.85], [-1.27, 5.45, 29.41], [0.98, 6.58, 29.84], [-2.87, 7.16, 29.68], [-3.29, 6.71, 53.73], [-0.3, 2.12, 53.74], [-2.45, 8.83, 53.1], [-5.44, 5.98, 53.1], [4.31, 5.11, 52.95], [1.32, 9.71, 52.95], [-4.72, 6.71, 51.0], [-1.72, 2.12, 51.0], [2.02, 2.93, 50.51], [5.01, 5.9, 50.51], [-3.17, 5.11, 50.07], [-0.18, 9.71, 50.08], [-0.18, 0.73, 48.35], [-3.17, 8.11, 48.34], [0.59, 2.92, 47.87], [-2.41, 5.91, 47.86], [-4.64, 5.11, 47.38], [-1.63, 9.7, 47.38], [4.37, 6.71, 45.68], [1.39, 2.13, 45.67], [-0.84, 2.92, 45.2], [-3.83, 5.91, 45.2], [-0.08, 11.1, 44.71], [-3.06, 3.72, 44.72], [-3.04, 6.71, 43.01], [-0.04, 2.13, 43.0], [-2.27, 8.9, 42.53], [-5.26, 5.91, 42.53], [4.48, 5.11, 42.04], [1.49, 9.7, 42.05], [-4.46, 6.71, 40.34], [-1.47, 2.13, 40.34], [2.29, 2.92, 39.86], [5.28, 5.91, 39.86], [-2.93, 5.11, 39.37], [0.07, 9.7, 39.38], [0.09, 0.73, 37.67], [-2.89, 8.11, 37.67], [0.86, 2.92, 37.19], [-2.13, 5.91, 37.19], [-4.36, 5.11, 36.7], [-1.36, 9.7, 36.71], [4.64, 6.7, 34.98], [1.65, 2.12, 34.99], [-0.56, 2.92, 34.52], [-3.56, 5.91, 34.52], [0.19, 11.1, 34.03], [-2.8, 3.71, 34.05], [-2.81, 6.72, 32.31], [0.15, 2.12, 32.23], [-2.05, 2.96, 31.9], [-5.02, 5.9, 31.9], [4.73, 5.12, 31.39], [1.76, 9.69, 31.35], [2.69, 6.71, 53.73], [-0.3, 8.1, 53.74], [-2.45, 2.85, 53.1], [0.54, 5.98, 53.1], [-1.68, 5.11, 52.95], [1.32, 3.73, 52.95], [1.26, 6.71, 51.0], [-1.72, 8.11, 51.0], [2.02, 8.91, 50.51], [-0.97, 5.9, 50.51], [2.81, 5.11, 50.07], [-0.18, 3.73, 50.08], [-0.18, 6.71, 48.35], [2.81, 8.11, 48.34], [0.59, 8.9, 47.87], [3.57, 5.91, 47.86], [1.35, 5.11, 47.38], [-1.63, 3.72, 47.38], [-1.61, 6.71, 45.68], [1.39, 8.11, 45.67], [-0.84, 8.9, 45.2], [2.15, 5.91, 45.2], [-0.08, 5.11, 44.71], [2.92, 3.72, 44.72], [2.94, 6.71, 43.01], [-0.04, 8.11, 43.0], [-2.27, 2.92, 42.53], [0.72, 5.91, 42.53], [-1.51, 5.11, 42.04], [1.49, 3.72, 42.05], [1.52, 6.71, 40.34], [-1.47, 8.11, 40.34], [2.29, 8.9, 39.86], [-0.7, 5.91, 39.86], [3.05, 5.11, 39.37], [0.07, 3.72, 39.38], [0.09, 6.71, 37.67], [3.09, 8.11, 37.67], [0.86, 8.9, 37.19], [3.85, 5.91, 37.19], [1.62, 5.11, 36.7], [-1.36, 3.72, 36.71], [-1.33, 6.7, 35.0], [1.65, 8.1, 34.99], [-0.57, 8.9, 34.51], [2.42, 5.91, 34.49], [0.19, 5.12, 34.03], [3.18, 3.71, 34.03], [3.16, 6.73, 32.23], [0.16, 8.11, 32.24], [-2.04, 8.93, 31.87], [0.98, 5.9, 31.88], [-1.22, 5.09, 31.45], [1.76, 3.72, 31.37]], "largest_force_eV_per_A": 0.07}, "notes_on_the_results": {"warnings": ["The slab of Ag₃PO₄ carries a field, by which its levels are put 0.19 eV lower at the interface than in its middle. The values are less sure for that.", "Ag₃PO₄'s bare levels, and so the dipole, are those of its partly filled plane, and may be far from a real surface's. So may the line-up, where the crystals hardly bond.", "Alone, the slab of OsAs₂ has states deep in its gap, as a face that isn't fully reconstructed does. Its bare levels, the dipole and the work may therefore be far from a real surface's, and so may the line-up where the crystals hardly bond.", "In r²SCAN's narrower gaps the two crystals' bands overlap, so charge that passes between them may make the offsets too small.", "The joined cell has rearranged, moving an atom of Ag in Ag₃PO₄ by 1.3 Å, and another search could end elsewhere."]}, "run_times": ["structure search with the learned potential PET-MAD and D3 (236 atoms): 680 s on 16 vCPUs (AMD EPYC).", "r²SCAN+rVV10 potentials and edges of a bulk crystal in our DFT code, 2 runs (6 to 16 atoms): 11 to 12 s each on 16 vCPUs (Intel Xeon).", "HSE06 band edges of a bulk crystal in our DFT code, 2 runs (6 to 16 atoms): 9 to 15 s each on 16 vCPUs (AMD EPYC).", "r²SCAN+rVV10 relaxation of a slab in our DFT code, 3 runs (108 to 236 atoms): 189 to 3,572 s each on 16 vCPUs (Intel Xeon).", "r²SCAN+rVV10 single point of a slab in our DFT code (236 atoms): 656 s on 60 vCPUs (Intel Xeon).", "r²SCAN+rVV10 single point of a slab in our DFT code, 2 runs (108 to 128 atoms): 198 to 268 s each on 16 vCPUs (Intel Xeon)."]}